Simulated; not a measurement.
{"material": "Pnma TiSi(210) on R-3c TeO₃(01-12)", "family": "metals on semiconductors and insulators", "design": {"substrate": "TeO3", "film": "TiSi", "fit": 1}, "method": "One abrupt interface between two stoichiometric slabs in vacuum, at 0 K, with the film strained to the substrate. Indices are on the axes of each space group's standard setting. Each crystal was relaxed beforehand in r²SCAN+rVV10 in VASP. The learned potential PET-MAD ranked its faces and endings, and with D3 chose the arrangement, and but for magnetic metals and some other magnets set the film's thinning and inner displacements and each slab's far face, which DFT holds as they are. r²SCAN+rVV10 in our DFT code (PAW, 480 eV, dipole correction) relaxed up to 6 Å on each side of the interface, and the same atoms of each slab alone, for up to three pairs of endings. The values are those of the pair with the highest work of separation less the cost of its two cuts, which is the potential's less what the bare slabs gain in DFT. Band edges are those of the unstrained bulk crystals in HSE06, plus any spin–orbit shift from r²SCAN in VASP, lined up by the atoms' potentials in each slab's middle, and followed to the interface along any field there.", "check_against_measurements": {"summary": "The barriers were compared with published measurements on 249 pairs, whatever face was measured and with a pair's two barriers related by its measured gap, and were 0.45 eV off for electrons and 0.53 for holes (root mean square), with the largest misses on wide gaps. Their differences between two substrates under one metal beat predicting none, though for electrons only narrowly without the gaps of over 5 eV, but those between two metals on one substrate didn't: they were 0.44 eV off against 0.38, though 70% of those measured at 0.2 eV or more had the right sign. The works were compared with those of 62 pairs, mostly from liquid drops on ceramics or glass and then raised by 28% (the median by which the solid metals' calculated surface energies exceed their liquids' measured surface tensions), and were 0.76 J/m² too high on average, most of all on nitrides, SiC and diamond, and their differences were worse than predicting none (1.04 against 0.54 J/m²). The dipole is unchecked. Where two metals' barriers were calculated to differ by 0.65 eV or more, the measured difference was typically a third of that, so a ranking of metals is the calculation's, and may not hold in real contacts. The 25 electron barriers that were calculated at 0.6 eV or less, with 1.5 eV or more for holes, were 0.5 eV too low on average. About a fifth of the library was added after this comparison: most of its magnets, ordered alloys and semimetals, every crystal of over 24 atoms, and those with Pr, Nd or a noble gas. Eleven electron barriers with those metals, seven of them Cr's, were then 0.77 eV off, or 0.43 without Cr on BN, which was 2.2 eV too low. Three more were stopped unfinished.", "properties": {"electron barrier": {"bar": "missed, with an error in a change of substrate of 0.63 eV, against a bar of 0.40 and 1.31 for predicting no change", "least_change_taken_as_resolved": "0.65 eV"}, "hole barrier": {"bar": "missed, with an error in a change of substrate of 0.80 eV, against a bar of 0.40 and 1.71 for predicting no change", "least_change_taken_as_resolved": "0.8 eV"}}, "failed": {"a barrier's change between two metals on one substrate": "an error of 0.44 eV, against a bar of 0.40 and 0.38 for predicting no change", "work of separation": "an error in a change of 1.04 J/m², against a bar of 0.45 and 0.54 for predicting no change"}}, "known_limit": "Against measurements of liquid metals on crystals with a gap, this method's works of separation did worse than predicting no change. They are those of ideal, clean faces, and can be many times the measured ones, above all on diamond, SiC and nitrides. Our DFT code often warns that a k-mesh, which is shifted off Γ, lacks the crystal's symmetry. For 107 bulk crystals with that warning, the HSE06 gaps were within 0.1 eV of VASP's. Its effect on the slabs is untested.", "warnings": ["Nothing tests how far the two crystals would react in time, or whether this interface could be grown. Other faces, endings or oxygen contents can give very different values."], "caution": "Some of these results are doubtful; see the notes after them.", "substrate": {"formula": "TeO3", "space_group": "R-3c", "lattice_lengths_A": [4.883, 4.883, 13.041], "face": "(01-12)", "cells_in_the_ending": 1, "outer_planes_before_relaxing": "O, O₂ at 1.3 Å, Te₂ at 1.8 Å, O₂ at 2.3 Å (the cut goes through a plane of O₂, and leaves it partly filled, with O)", "on_the_relaxed_bare_face": "each element's outermost atom lies at a depth of 0.0 Å for O and 1.7 Å for Te", "hse06_gap_eV": 3.15, "r2scan_rvv10_gap_without_spin_orbit_coupling_eV": 2.13, "spin_orbit_coupling_included": true, "bare_ionisation_energy_eV": 11.22, "bare_electron_affinity_eV": 8.07}, "film": {"formula": "TiSi", "space_group": "Pnma", "lattice_lengths_A": [6.5, 3.627, 4.988], "face": "(210)", "cells_in_the_ending": 1, "outer_planes_before_relaxing": "Ti₂Si₂, Ti₂Si₂ at 0.7 Å, Ti₂Si₂ at 2.5 Å", "on_the_relaxed_bare_face": "each element's outermost atom lies at a depth of 0.0 Å for Si and 0.4 Å for Ti", "note": "The lattice lengths are the unstrained crystal's, and the bare levels the strained film's.", "bare_work_function_eV": 4.51}, "fit": "1 cell of TiSi(210) on 2 of TeO₃(01-12), with [001] along [01-1-1], in 50.6 Å² and 136 atoms; the film is strained by +3.9% and +0.3% in the plane and −0.7% along its normal", "values": {"electron_barrier_eV": -0.32, "hole_barrier_eV": 3.47, "work_of_separation_J_per_m2": 5.68, "shortest_distance_across_A": 1.68, "interface_dipole_eV": -3.23}, "standard_errors": {"electron_barrier_eV": 0.32, "hole_barrier_eV": 0.32, "interface_dipole_eV": 0.32}, "definitions": {"electron_barrier_eV": "The substrate's conduction edge less the Fermi level.", "hole_barrier_eV": "The Fermi level less the substrate's valence edge.", "work_of_separation_J_per_m2": "The energy to part the interface into two relaxed slabs, with the film still strained.", "shortest_distance_across_A": "The shortest distance between an atom of the substrate and one of the film.", "interface_dipole_eV": "How far joining raises the film's levels against the substrate's, from where a common vacuum level puts them.", "standard_errors": "Rough allowances for tied endings, a field in a slab, charge in r²SCAN's bands or a semimetal's gap on the k-mesh. They aren't statistical, and leave out the method's own error."}, "search": ["the learned potential PET-MAD, with D3's dispersion, relaxed 32 placings, and has a work of separation of 6.27 J/m² for this one", "TeO₃ ends, before relaxing and in one cell of its face, in O, O₂ at 1.3 Å, Te₂ at 1.8 Å, O₂ at 2.3 Å (the cut goes through a plane of O₂, and leaves it partly filled, with O)", "TiSi ends, before relaxing and in one cell of its face, in Ti₂Si₂, Ti₂Si₂ at 0.7 Å, Ti₂Si₂ at 2.5 Å"], "other_endings": [], "bonding": "shortest distance across 1.68 Å (Si–O, the film's atom first); contacts within 1.17 times their covalent radii and 0.7 Å of both atoms' shortest: Si–O 11.9 per nm² at 1.68–1.76 Å, Ti–O 15.8 per nm² at 1.93–2.12 Å", "structure": {"cell_A": [[0.0, 5.181, 0.0], [-9.766, 0.0, 0.0], [0.0, 0.0, 48.0]], "symbols": "O O O Te Te O O O O O O Te Te O O O O O O Te Te O O O O O O Te Te O O O O O O Te Te O O O O O O Te Te O O O O O O Te Te O O O O O O Te Te O O O O O O Te Te O O O O O O Te Te O O O O O O Te Te O O O O O O Te Te O O O Si Si Ti Ti Ti Ti Si Si Si Si Ti Ti Ti Ti Si Si Si Si Ti Ti Ti Ti Si Si Si Si Ti Ti Ti Ti Si Si Si Si Ti Ti Ti Ti Si Si", "substrate_atoms": 96, "positions_from_the_learned_potential_A": [[-3.07, 4.13, 7.3], [-0.75, 5.04, 8.57], [-1.41, 2.42, 8.47], [-2.43, 4.05, 8.97], [-4.9, 1.45, 9.32], [-3.97, 3.06, 9.7], [-3.23, 0.57, 9.61], [-0.8, 1.29, 11.01], [-1.75, 3.9, 10.84], [-3.31, 2.1, 12.18], [-4.03, 4.71, 12.16], [-4.88, 1.15, 12.75], [-2.44, 3.75, 12.68], [-1.56, 0.19, 13.23], [-0.88, 2.78, 13.23], [-3.13, 3.6, 14.5], [-4.2, 1.01, 14.5], [-0.88, 4.43, 15.78], [-1.56, 1.84, 15.78], [-2.44, 3.46, 16.28], [-4.88, 0.87, 16.28], [-4.01, 2.49, 16.78], [-3.32, 5.08, 16.78], [-0.69, 0.72, 18.05], [-1.76, 3.31, 18.05], [-3.32, 1.55, 19.33], [-4.01, 4.14, 19.33], [-4.88, 0.58, 19.83], [-2.44, 3.17, 19.83], [-1.56, 4.79, 20.33], [-0.88, 2.2, 20.33], [-3.13, 3.02, 21.6], [-4.2, 0.43, 21.6], [-0.88, 3.85, 22.88], [-1.56, 1.26, 22.88], [-2.45, 2.89, 23.36], [-4.87, 0.3, 23.35], [-3.99, 1.9, 23.99], [-3.32, 4.5, 23.98], [-0.74, 0.17, 25.2], [-1.73, 2.76, 25.25], [-3.04, 0.77, 26.67], [-4.26, 3.42, 26.47], [-4.88, 5.18, 26.91], [-2.5, 2.6, 26.96], [-1.29, 3.5, 29.58], [-0.8, 1.56, 28.0], [-4.46, 4.52, 29.61], [-7.96, 4.13, 7.3], [-5.63, 5.04, 8.57], [-6.3, 2.42, 8.47], [-7.31, 4.05, 8.97], [-0.01, 1.45, 9.32], [-8.86, 3.06, 9.7], [-8.12, 0.57, 9.61], [-5.68, 1.29, 11.01], [-6.63, 3.9, 10.84], [-8.2, 2.1, 12.18], [-8.91, 4.71, 12.16], [-9.76, 1.15, 12.75], [-7.32, 3.75, 12.68], [-6.45, 0.19, 13.23], [-5.76, 2.78, 13.23], [-8.01, 3.6, 14.5], [-9.08, 1.01, 14.5], [-5.76, 4.43, 15.78], [-6.45, 1.84, 15.78], [-7.32, 3.46, 16.28], [0.0, 0.87, 16.28], [-8.89, 2.49, 16.78], [-8.2, 5.08, 16.78], [-5.57, 0.72, 18.05], [-6.64, 3.31, 18.05], [-8.2, 1.55, 19.33], [-8.89, 4.14, 19.33], [0.0, 0.58, 19.83], [-7.32, 3.17, 19.83], [-6.45, 4.79, 20.33], [-5.76, 2.2, 20.33], [-8.01, 3.02, 21.6], [-9.08, 0.43, 21.6], [-5.76, 3.85, 22.88], [-6.45, 1.26, 22.88], [-7.34, 2.89, 23.36], [-9.75, 0.3, 23.36], [-8.88, 1.9, 23.99], [-8.22, 4.49, 23.98], [-5.61, 0.2, 25.19], [-6.61, 2.76, 25.21], [-8.16, 0.45, 26.58], [-8.94, 3.12, 26.63], [-0.08, 4.9, 26.9], [-7.31, 2.23, 26.88], [-6.33, 3.84, 28.02], [-4.33, 2.19, 29.3], [-8.99, 0.65, 29.66], [-3.06, 0.59, 40.7], [-7.95, 4.72, 40.7], [-0.71, 4.57, 40.26], [-5.59, 0.74, 40.26], [-3.57, 3.29, 39.89], [-8.45, 2.02, 39.89], [-1.28, 2.04, 40.05], [-6.17, 3.27, 40.04], [-0.38, 0.68, 38.16], [-5.27, 4.63, 38.16], [-7.84, 4.61, 38.06], [-2.96, 0.7, 38.06], [-0.95, 3.32, 37.59], [-5.84, 1.99, 37.59], [-8.4, 2.13, 37.4], [-3.52, 3.18, 37.4], [-7.5, 0.62, 35.78], [-2.61, 4.69, 35.79], [-5.19, 4.59, 35.63], [-0.3, 0.7, 35.63], [-8.05, 3.3, 35.18], [-3.17, 2.01, 35.18], [-5.75, 2.09, 35.05], [-0.87, 3.21, 35.03], [-4.82, 0.62, 33.39], [-9.71, 4.68, 33.37], [-2.52, 4.61, 33.2], [-7.4, 0.71, 33.24], [-5.4, 3.28, 32.84], [-0.49, 2.01, 32.79], [-3.1, 2.15, 32.62], [-7.96, 3.19, 32.71], [-2.08, 0.78, 31.0], [-6.98, 4.56, 31.06], [-9.62, 4.32, 30.81], [-4.8, 0.91, 30.81], [-3.0, 3.45, 30.43], [-7.76, 1.92, 30.57], [-0.45, 1.92, 29.61], [-5.66, 3.26, 29.44]], "relaxed_positions_A": [[-3.07, 4.13, 7.3], [-0.75, 5.04, 8.57], [-1.41, 2.42, 8.47], [-2.43, 4.05, 8.97], [-4.9, 1.45, 9.32], [-3.97, 3.06, 9.7], [-3.23, 0.57, 9.61], [-0.8, 1.29, 11.01], [-1.75, 3.9, 10.84], [-3.31, 2.1, 12.18], [-4.03, 4.71, 12.16], [-4.88, 1.15, 12.75], [-2.44, 3.75, 12.68], [-1.56, 0.19, 13.23], [-0.88, 2.78, 13.23], [-3.13, 3.6, 14.5], [-4.2, 1.01, 14.5], [-0.88, 4.43, 15.78], [-1.56, 1.84, 15.78], [-2.44, 3.46, 16.28], [-4.88, 0.87, 16.28], [-4.01, 2.49, 16.78], [-3.32, 5.08, 16.78], [-0.69, 0.72, 18.05], [-1.76, 3.31, 18.05], [-3.32, 1.55, 19.33], [-4.01, 4.14, 19.33], [-4.88, 0.58, 19.83], [-2.44, 3.17, 19.83], [-1.56, 4.79, 20.33], [-0.88, 2.2, 20.33], [-3.13, 3.02, 21.6], [-4.2, 0.43, 21.6], [-0.88, 3.85, 22.88], [-1.56, 1.26, 22.88], [-2.45, 2.88, 23.37], [-4.89, 0.29, 23.36], [-3.98, 1.88, 23.95], [-3.33, 4.49, 23.93], [-0.73, 0.16, 25.18], [-1.73, 2.76, 25.21], [-3.07, 0.84, 26.63], [-4.21, 3.49, 26.44], [-4.9, 5.22, 26.91], [-2.51, 2.64, 26.93], [-1.31, 3.49, 29.55], [-0.85, 1.57, 27.97], [-4.49, 4.54, 29.6], [-7.96, 4.13, 7.3], [-5.63, 5.04, 8.57], [-6.3, 2.42, 8.47], [-7.31, 4.05, 8.97], [-0.01, 1.45, 9.32], [-8.86, 3.06, 9.7], [-8.12, 0.57, 9.61], [-5.68, 1.29, 11.01], [-6.63, 3.9, 10.84], [-8.2, 2.1, 12.18], [-8.91, 4.71, 12.16], [-9.76, 1.15, 12.75], [-7.32, 3.75, 12.68], [-6.45, 0.19, 13.23], [-5.76, 2.78, 13.23], [-8.01, 3.6, 14.5], [-9.08, 1.01, 14.5], [-5.76, 4.43, 15.78], [-6.45, 1.84, 15.78], [-7.32, 3.46, 16.28], [0.0, 0.87, 16.28], [-8.89, 2.49, 16.78], [-8.2, 5.08, 16.78], [-5.57, 0.72, 18.05], [-6.64, 3.31, 18.05], [-8.2, 1.55, 19.33], [-8.89, 4.14, 19.33], [0.0, 0.58, 19.83], [-7.32, 3.17, 19.83], [-6.45, 4.79, 20.33], [-5.76, 2.2, 20.33], [-8.01, 3.02, 21.6], [-9.08, 0.43, 21.6], [-5.76, 3.85, 22.88], [-6.45, 1.26, 22.88], [-7.33, 2.88, 23.4], [-9.76, 0.29, 23.36], [-8.9, 1.89, 23.93], [-8.23, 4.49, 23.94], [-5.6, 0.18, 25.17], [-6.69, 2.72, 25.23], [-8.19, 0.49, 26.61], [-8.94, 3.16, 26.55], [-0.08, 4.88, 26.89], [-7.35, 2.25, 27.01], [-6.26, 3.88, 27.93], [-4.34, 2.23, 29.3], [-9.05, 0.65, 29.63], [-3.15, 0.63, 40.71], [-8.04, 4.76, 40.71], [-0.8, 4.62, 40.27], [-5.68, 0.78, 40.27], [-3.66, 3.33, 39.9], [-8.54, 2.06, 39.9], [-1.37, 2.08, 40.05], [-6.25, 3.31, 40.05], [-0.47, 0.72, 38.17], [-5.35, 4.67, 38.17], [-7.93, 4.65, 38.06], [-3.05, 0.74, 38.06], [-1.04, 3.36, 37.6], [-5.93, 2.03, 37.6], [-8.49, 2.17, 37.41], [-3.61, 3.22, 37.41], [-7.58, 0.66, 35.79], [-2.69, 4.73, 35.79], [-5.28, 4.64, 35.64], [-0.39, 0.74, 35.64], [-8.14, 3.34, 35.19], [-3.26, 2.06, 35.18], [-5.83, 2.13, 35.06], [-0.95, 3.25, 35.04], [-4.86, 0.68, 33.39], [-9.76, 4.72, 33.36], [-2.56, 4.65, 33.22], [-7.45, 0.77, 33.25], [-5.44, 3.32, 32.87], [-0.52, 2.05, 32.84], [-3.13, 2.19, 32.62], [-8.0, 3.23, 32.68], [-2.08, 0.82, 31.01], [-6.98, 4.6, 31.06], [-9.67, 4.35, 30.77], [-4.78, 0.95, 30.77], [-3.04, 3.5, 30.4], [-7.76, 1.93, 30.51], [-0.47, 1.95, 29.56], [-5.71, 3.28, 29.43]], "largest_force_eV_per_A": 0.079}, "notes_on_the_results": {"warnings": ["Alone, the slab of TeO₃ has states deep in its gap, as a face that isn't fully reconstructed does. Its bare levels, the dipole and the work may therefore be far from a real surface's, and so may the line-up where the crystals hardly bond.", "The Fermi level has reached r²SCAN's own conduction band, whose carriers hold it back, so the barriers are less sure. The edges are read just behind the relaxed atoms.", "A negative barrier's size isn't reliable, since the edges were corrected after the charge had settled, and the k-mesh misses the band's extremum. It means that there is little or no barrier, and that the other is about the gap.", "The joined cell has rearranged, moving an atom of O in TeO₃ by 2.4 Å, and another search could end elsewhere.", "The crystals have begun to react or mix, and the values include that. These atoms have lost at least half of their shortest bonds to their own crystal, and are bonded to the other: 4 O of TeO₃ (from Te to Si)."]}, "run_times": ["structure search with the learned potential PET-MAD and D3 (136 atoms): 385 s on 16 vCPUs (Intel Xeon).", "r²SCAN+rVV10 potentials and edges of a bulk crystal in our DFT code (8 atoms): 7 s on 16 vCPUs (Intel Xeon).", "HSE06 band edges of a bulk crystal in our DFT code (8 atoms): 11 s on 16 vCPUs (AMD EPYC).", "r²SCAN+rVV10 relaxation of a slab in our DFT code, 3 runs (40 to 136 atoms): 44 to 425 s each on 16 vCPUs (AMD EPYC, Intel Xeon).", "r²SCAN+rVV10 single point of a slab in our DFT code, 3 runs (40 to 136 atoms): 30 to 219 s each on 16 vCPUs (AMD EPYC)."]}